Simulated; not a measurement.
{"series": "Adsorption of the compounds MCl5 on bare NiSi(010), in the setting Pnma, whose b is the shortest axis", "what_changes": "the central atom M", "about": "These values are gathered from the members' own records, and the series may have further members that aren't given here. A pair of members is compared in the methods that have both. The methods disagree on it if two put it in opposite orders, each by more than any stated margin, and it's otherwise too close to tell if one is within that margin. Signs are counted likewise. A percentage is null where the mean size is within the margin. Agreement between methods doesn't show that they're right.", "quantities": [{"quantity": "adsorption energy, in eV", "methods_and_checks": ["Plane-wave PAW DFT, with one adsorbate in a periodic slab's cell. A learned potential proposed the poses, r²SCAN+rVV10 relaxed the best, and the other functionals took its lowest structure, which they relaxed again on metals and left as it was elsewhere, so another form may be lower in them. Each value is for the lowest structure found in which the adsorbate stays whole, counted from the clean slab and the free adsorbate, and is negative for binding. A member that reacted in every start, or in effect in its lowest structure, is missing. Reactions weren't searched for and no barrier was calculated, so a member with no remark on a lower product may be only metastable too. Members can also differ in their cell, as each one's coverage shows, and unlike surfaces in their slab's thickness and in how fully they're ended."], "members": [{"member": "NbCl5", "note": "0.9 per nm²; Nb bonded to the surface's Si at 2.60 Å; counted from a metastable form of the clean slab; its class is unchecked against measurements; its own record has a doubt. ", "r²SCAN+rVV10": -3.05, "rev-vdW-DF2": -2.46}, {"member": "MoCl5", "note": "0.9 per nm²; Mo bonded to the surface's Si at 2.54 Å, with 1 Mo–Cl bond much stretched; counted from a metastable form of the clean slab; the search also met a lower product of a reaction, at -5.09 eV in r²SCAN+rVV10; its class is unchecked against measurements; its own record has a doubt", "r²SCAN+rVV10": -4.59, "rev-vdW-DF2": -3.82}, {"member": "TaCl5", "note": "0.9 per nm²; Ta bonded to the surface's Ni at 2.56 Å; counted from a metastable form of the clean slab; the search also met a lower product of a reaction, at -3.23 eV in r²SCAN+rVV10; its class is unchecked against measurements; its own record has a doubt", "r²SCAN+rVV10": -2.35, "rev-vdW-DF2": -1.99, "vdW-DF2": -0.7}, {"member": "WCl5", "note": "0.9 per nm²; W bonded to the surface's Si at 2.53 Å; counted from a metastable form of the clean slab; the search also met a lower product of a reaction, at -3.94 eV in r²SCAN+rVV10; its class is unchecked against measurements; its own record has a doubt", "r²SCAN+rVV10": -3.72, "rev-vdW-DF2": -3.13}], "agreement": {"margin": 0.05, "all methods": {"on_each_member's_sign": {"agree": 4, "disagree": 0}, "on_each_pair's_order": {"agree": 6, "disagree": 0}}, "rev-vdW-DF2 against r²SCAN+rVV10": {"on_each_member's_sign": {"agree": 4, "disagree": 0}, "on_each_pair's_order": {"agree": 6, "disagree": 0}, "mean_difference": 0.578, "mean_absolute_difference_as_percent_of_the_mean_size": 16.8, "mean_absolute_difference_in_changes_between_members_as_percent_of_their_mean_size": 16.6}}}]}